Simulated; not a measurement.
{"material": "Fm-3m PtSn₂(111) on P6₃/mmc Li₃As(0001)", "family": "metals on semiconductors and insulators", "design": {"substrate": "Li3As", "film": "PtSn2", "fit": 1}, "method": "One abrupt interface between two stoichiometric slabs in vacuum, at 0 K, with the film strained to the substrate. Indices are on the axes of each space group's standard setting. Each crystal was relaxed beforehand in r²SCAN+rVV10 in VASP. The learned potential PET-MAD ranked its faces and endings, and with D3 chose the arrangement, and but for magnetic metals and some other magnets set the film's thinning and inner displacements and each slab's far face, which DFT holds as they are. r²SCAN+rVV10 in our DFT code (PAW, 480 eV, dipole correction) relaxed up to 6 Å on each side of the interface, and the same atoms of each slab alone, for up to three pairs of endings. The values are those of the pair with the highest work of separation less the cost of its two cuts, which is the potential's less what the bare slabs gain in DFT. Band edges are those of the unstrained bulk crystals in HSE06, plus any spin–orbit shift from r²SCAN in VASP, lined up by the atoms' potentials in each slab's middle, and followed to the interface along any field there.", "check_against_measurements": {"summary": "The barriers were compared with published measurements on 249 pairs, whatever face was measured and with a pair's two barriers related by its measured gap, and were 0.45 eV off for electrons and 0.53 for holes (root mean square), with the largest misses on wide gaps. Their differences between two substrates under one metal beat predicting none, though for electrons only narrowly without the gaps of over 5 eV, but those between two metals on one substrate didn't: they were 0.44 eV off against 0.38, though 70% of those measured at 0.2 eV or more had the right sign. The works were compared with those of 62 pairs, mostly from liquid drops on ceramics or glass and then raised by 28% (the median by which the solid metals' calculated surface energies exceed their liquids' measured surface tensions), and were 0.76 J/m² too high on average, most of all on nitrides, SiC and diamond, and their differences were worse than predicting none (1.04 against 0.54 J/m²). The dipole is unchecked. Where two metals' barriers were calculated to differ by 0.65 eV or more, the measured difference was typically a third of that, so a ranking of metals is the calculation's, and may not hold in real contacts. The 25 electron barriers that were calculated at 0.6 eV or less, with 1.5 eV or more for holes, were 0.5 eV too low on average. About a fifth of the library was added after this comparison: most of its magnets, ordered alloys and semimetals, every crystal of over 24 atoms, and those with Pr, Nd or a noble gas. Eleven electron barriers with those metals, seven of them Cr's, were then 0.77 eV off, or 0.43 without Cr on BN, which was 2.2 eV too low. Three more were stopped unfinished.", "properties": {"electron barrier": {"bar": "missed, with an error in a change of substrate of 0.63 eV, against a bar of 0.40 and 1.31 for predicting no change", "least_change_taken_as_resolved": "0.65 eV"}, "hole barrier": {"bar": "missed, with an error in a change of substrate of 0.80 eV, against a bar of 0.40 and 1.71 for predicting no change", "least_change_taken_as_resolved": "0.8 eV"}}, "failed": {"a barrier's change between two metals on one substrate": "an error of 0.44 eV, against a bar of 0.40 and 0.38 for predicting no change", "work of separation": "an error in a change of 1.04 J/m², against a bar of 0.45 and 0.54 for predicting no change"}}, "known_limit": "Against measurements of liquid metals on crystals with a gap, this method's works of separation did worse than predicting no change. They are those of ideal, clean faces, and can be many times the measured ones, above all on diamond, SiC and nitrides.", "warnings": ["Nothing tests how far the two crystals would react in time, or whether this interface could be grown. Other faces, endings or oxygen contents can give very different values."], "caution": "Some of these results are doubtful; see the notes after them.", "substrate": {"formula": "Li3As", "space_group": "P6_3/mmc", "lattice_lengths_A": [4.345, 4.345, 7.748], "face": "(0001)", "cells_in_the_ending": 1, "outer_planes_before_relaxing": "Li, LiAs at 1.3 Å, Li at 2.6 Å", "on_the_relaxed_bare_face": "each element's outermost atom lies at a depth of 0.0 Å for Li and 1.1 Å for As", "hse06_gap_eV": 1.08, "r2scan_rvv10_gap_without_spin_orbit_coupling_eV": 0.99, "spin_orbit_coupling_included": true, "bare_ionisation_energy_eV": 3.24, "bare_electron_affinity_eV": 2.16}, "film": {"formula": "PtSn2", "space_group": "Fm-3m", "lattice_lengths_A": [6.455, 6.455, 6.455], "face": "(111)", "cells_in_the_ending": 1, "outer_planes_before_relaxing": "Sn, Pt at 0.9 Å, Sn at 1.9 Å", "on_the_relaxed_bare_face": "each element's outermost atom lies at a depth of 0.0 Å for Sn and 1.2 Å for Pt", "note": "The lattice lengths are the unstrained crystal's, and the bare levels the strained film's.", "bare_work_function_eV": 4.3}, "fit": "1 cell of PtSn₂(111) on 1 of Li₃As(0001), with [01-1] along [11-20], in 16.3 Å² and 36 atoms; the film is strained by −4.8% and −4.8% in the plane and +6.8% along its normal", "values": {"electron_barrier_eV": -0.36, "hole_barrier_eV": 1.44, "work_of_separation_J_per_m2": 1.09, "shortest_distance_across_A": 2.63, "interface_dipole_eV": 2.49}, "standard_errors": {"electron_barrier_eV": 0.36, "hole_barrier_eV": 0.36, "interface_dipole_eV": 0.36}, "definitions": {"electron_barrier_eV": "The substrate's conduction edge less the Fermi level.", "hole_barrier_eV": "The Fermi level less the substrate's valence edge.", "work_of_separation_J_per_m2": "The energy to part the interface into two relaxed slabs, with the film still strained.", "shortest_distance_across_A": "The shortest distance between an atom of the substrate and one of the film.", "interface_dipole_eV": "How far joining raises the film's levels against the substrate's, from where a common vacuum level puts them.", "standard_errors": "Rough allowances for tied endings, a field in a slab, charge in r²SCAN's bands or a semimetal's gap on the k-mesh. They aren't statistical, and leave out the method's own error."}, "search": ["the learned potential PET-MAD, with D3's dispersion, relaxed 32 placings, and has a work of separation of 1.37 J/m² for this one", "Li₃As ends, before relaxing and in one cell of its face, in Li, LiAs at 1.3 Å, Li at 2.6 Å", "PtSn₂ ends, before relaxing and in one cell of its face, in Sn, Pt at 0.9 Å, Sn at 1.9 Å"], "other_endings": [], "bonding": "shortest distance across 2.63 Å (Pt–Li, the film's atom first); contacts within 1.17 times their covalent radii and 0.7 Å of both atoms' shortest: Pt–Li 6.1 per nm² at 2.63 Å, Sn–As 6.1 per nm² at 2.96 Å, Sn–Li 18.3 per nm² at 2.98 Å", "structure": {"cell_A": [[4.345, 0.0, 0.0], [-2.172, 3.763, 0.0], [0.0, 0.0, 51.2]], "symbols": "Li Li As Li Li Li As Li Li Li As Li Li Li As Li Li Li As Li Li Li As Li Sn Pt Sn Sn Pt Sn Sn Pt Sn Sn Pt Sn", "substrate_atoms": 24, "positions_from_the_learned_potential_A": [[2.17, 1.25, 6.88], [2.17, 3.76, 8.14], [0.0, 2.51, 8.02], [2.17, 1.25, 9.37], [-0.0, 2.51, 10.63], [0.0, 0.0, 11.91], [2.17, 1.25, 11.91], [-0.0, 2.51, 13.19], [2.17, 1.25, 14.5], [0.0, 0.0, 15.78], [-0.0, 2.51, 15.78], [2.17, 1.25, 17.07], [-0.0, 2.51, 18.37], [0.0, 0.0, 19.66], [2.17, 1.25, 19.66], [-0.0, 2.51, 20.94], [2.17, 1.25, 22.25], [0.0, 0.0, 23.53], [-0.0, 2.51, 23.53], [2.16, 1.25, 24.73], [-0.01, 2.51, 26.07], [4.33, 0.0, 27.36], [2.17, 1.26, 27.35], [-0.01, 2.52, 28.68], [-0.0, 0.01, 44.32], [-0.01, 2.51, 43.13], [2.17, 1.26, 42.2], [-0.0, 2.52, 40.34], [2.17, 1.26, 39.29], [4.34, 0.01, 38.22], [2.17, 1.26, 36.37], [4.34, 0.01, 35.32], [-0.0, 2.51, 34.24], [4.34, 0.0, 32.41], [-0.0, 2.51, 31.34], [2.17, 1.26, 30.29]], "relaxed_positions_A": [[2.17, 1.25, 6.88], [2.17, 3.76, 8.14], [0.0, 2.51, 8.02], [2.17, 1.25, 9.37], [-0.0, 2.51, 10.63], [0.0, 0.0, 11.91], [2.17, 1.25, 11.91], [0.0, 2.51, 13.19], [2.17, 1.25, 14.5], [0.0, 0.0, 15.78], [0.0, 2.51, 15.78], [2.17, 1.25, 17.07], [0.0, 2.51, 18.37], [0.0, 0.0, 19.66], [2.17, 1.25, 19.66], [0.0, 2.51, 20.94], [2.17, 1.25, 22.25], [0.0, 0.0, 23.53], [0.0, 2.51, 23.53], [2.17, 1.25, 24.77], [0.0, 2.5, 26.12], [4.35, -0.01, 27.43], [2.18, 1.25, 27.38], [0.01, 2.5, 28.73], [-0.04, 0.02, 44.36], [-0.04, 2.53, 43.17], [2.13, 1.28, 42.24], [-0.04, 2.53, 40.38], [2.13, 1.28, 39.33], [4.31, 0.02, 38.26], [2.13, 1.28, 36.41], [4.3, 0.03, 35.35], [-0.03, 2.53, 34.3], [4.35, -0.0, 32.44], [0.01, 2.5, 31.36], [2.18, 1.25, 30.34]], "largest_force_eV_per_A": 0.015}, "notes_on_the_results": {"warnings": ["The Fermi level has reached r²SCAN's own conduction band, whose carriers hold it back, so the barriers are less sure. The edges are read just behind the relaxed atoms.", "A negative barrier's size isn't reliable, since the edges were corrected after the charge had settled, and the k-mesh misses the band's extremum. It means that there is little or no barrier, and that the other is about the gap."]}, "run_times": ["structure search with the learned potential PET-MAD and D3 (36 atoms): 78 s on 16 vCPUs (AMD EPYC).", "r²SCAN+rVV10 potentials and edges of a bulk crystal in our DFT code (8 atoms): 4 s on 16 vCPUs (AMD EPYC).", "HSE06 band edges of a bulk crystal in our DFT code (8 atoms): 6 s on 16 vCPUs (AMD EPYC).", "r²SCAN+rVV10 relaxation of a slab in our DFT code, 3 runs (12 to 36 atoms): 25 to 107 s each on 16 vCPUs (Intel Xeon).", "r²SCAN+rVV10 single point of a slab in our DFT code, 3 runs (12 to 36 atoms): 31 to 108 s each on 16 vCPUs (AMD EPYC, Intel Xeon)."]}